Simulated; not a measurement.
{"series": "Adsorption of the halogens on hydroxylated monoclinic ZrO₂(-111), with 4.5 bridging OH per nm²", "what_changes": "the halogen", "about": "These values are gathered from the members' own records, and the series may have further members that aren't given here. A pair of members is compared in the methods that have both. The methods disagree on it if two put it in opposite orders, each by more than any stated margin, and it's otherwise too close to tell if one is within that margin. Signs are counted likewise. A percentage is null where the mean size is within the margin. Agreement between methods doesn't show that they're right.", "quantities": [{"quantity": "adsorption energy, in eV", "methods_and_checks": ["Plane-wave PAW DFT, with one adsorbate in a periodic slab's cell. A learned potential proposed the poses, r²SCAN+rVV10 relaxed the best, and the other functionals took its lowest structure, which they relaxed again on metals and left as it was elsewhere, so another form may be lower in them. Each value is for the lowest structure found in which the adsorbate stays whole, counted from the clean slab and the free adsorbate, and is negative for binding. A member that reacted in every start, or in effect in its lowest structure, is missing. Reactions weren't searched for and no barrier was calculated, so a member with no remark on a lower product may be only metastable too. Members can also differ in their cell, as each one's coverage shows, and unlike surfaces in their slab's thickness and in how fully they're ended."], "members": [{"member": "Cl2", "note": "0.8 per nm²; Cl bonded to the surface's Zr at 2.90 Å, hydrogen-bonded, with 1 Zr–O bond of the slab opened; the search also met a lower product of a reaction, at -0.97 eV in r²SCAN+rVV10; its class is unchecked against measurements", "r²SCAN+rVV10": -0.93, "rev-vdW-DF2": -0.83, "RPBE-D3": -0.65, "HSE06-D3": -0.79, "ωB97M-V": -0.47}, {"member": "Br2", "note": "0.8 per nm²; Br bonded to the surface's Zr at 3.09 Å, hydrogen-bonded, with 1 Zr–O bond of the slab opened; its class is unchecked against measurements", "r²SCAN+rVV10": -1.14, "rev-vdW-DF2": -1.01, "RPBE-D3": -0.89, "HSE06-D3": -1.18, "ωB97M-V": -0.8}], "agreement": {"margin": 0.05, "all methods": {"on_each_member's_sign": {"agree": 2, "disagree": 0}, "on_each_pair's_order": {"agree": 1, "disagree": 0}}, "rev-vdW-DF2 against r²SCAN+rVV10": {"on_each_member's_sign": {"agree": 2, "disagree": 0}, "on_each_pair's_order": {"agree": 1, "disagree": 0}, "mean_difference": 0.115, "mean_absolute_difference_as_percent_of_the_mean_size": 11.1, "mean_absolute_difference_in_changes_between_members_as_percent_of_their_mean_size": 14.3}, "RPBE-D3 against r²SCAN+rVV10": {"on_each_member's_sign": {"agree": 2, "disagree": 0}, "on_each_pair's_order": {"agree": 1, "disagree": 0}, "mean_difference": 0.265, "mean_absolute_difference_as_percent_of_the_mean_size": 25.6, "mean_absolute_difference_in_changes_between_members_as_percent_of_their_mean_size": 14.3}, "HSE06-D3 against r²SCAN+rVV10": {"on_each_member's_sign": {"agree": 2, "disagree": 0}, "on_each_pair's_order": {"agree": 1, "disagree": 0}, "mean_difference": 0.05, "mean_absolute_difference_as_percent_of_the_mean_size": 8.7, "mean_absolute_difference_in_changes_between_members_as_percent_of_their_mean_size": 85.7}, "ωB97M-V against r²SCAN+rVV10": {"on_each_member's_sign": {"agree": 2, "disagree": 0}, "on_each_pair's_order": {"agree": 1, "disagree": 0}, "mean_difference": 0.4, "mean_absolute_difference_as_percent_of_the_mean_size": 38.6, "mean_absolute_difference_in_changes_between_members_as_percent_of_their_mean_size": 57.1}}}]}